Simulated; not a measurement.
{"property": "wetting of a surface by a metal: the energies of its first pseudomorphic layers", "metal": "Ru", "substrate": "Au(110)", "series": ["Whole layers on Au(110), by the metal", "Whole layers of Ru, by the substrate"], "slab": "The slab was cut from the bulk crystal, and its lowest 3 atoms are held. Its cell has 11 atoms.", "method": "Plane-wave PAW DFT, with a dipole correction, a 17×12 k-mesh shifted off Γ and 0.15 eV of Gaussian smearing, from which the energies are extrapolated to none. r²SCAN+rVV10 (cutoff 450 eV) chose the structures. PBEsol (420 eV), rev-vdW-DF2 (420 eV) and RPBE (420 eV) relaxed those again wherever they give a value, with no wider search. Each of these has its own lattice constant. In the DFT code each final energy had a search for lower electronic states with collinear spins, which doesn't try every magnetic order. There is no spin–orbit, zero-point or thermal term, and no vibrations were calculated. The free atom is in each method's lowest state, which needn't be the real atom's.", "search": "Each layer has one atom in the face's smallest cell. It was relaxed from each deep hollow of the best stack so far. The stacks of two and three were also built whole on the clean slab, with each layer in either of its two deepest places, and relaxed. Each method then relaxed the best again from a shifted start with no symmetry, while the other places may be saddles. The buried layer began as the first, with its atom and the substrate's top one swapped. The face's smallest cell allows nothing with a longer period, such as a slightly denser or looser layer, a dislocation, a ripple, or an alloy or antiferromagnetic order within a layer, any of which could lie lower. The clean face is unreconstructed too, which favours wetting where the real one reconstructs.", "definitions": "A layer's energy is the best stack's with it less the best without it, for each atom, over the unstrained bulk metal. If the first is negative, a whole layer is lower than large islands on this bare surface, so the metal wets it in equilibrium. If it's positive, this pseudomorphic layer alone doesn't wet.", "known_errors": "This method missed our own mark against measurements. In r²SCAN+rVV10 the first layer's sign gave the observed growth in 29 of 35 pairs, and wrongly said 'wets' in 1 and 'does not wet' in 5, while guessing that metals alone are wetted gets 29. Most of the latter misses are cobalt's. Real growth needn't be in equilibrium, and no nitride or carbide was among those pairs. On twelve of their own faces, metals' layers, which should be zero, were within 0.04 eV of it (about 1% of their cohesive energies). The smallest cell can hold a layer that isn't stable. ", "doubts": ["Some of these results are doubtful; see the notes after them."], "layers'_energies_over_the_bulk_metal_eV": {"layer 1": {"r²SCAN+rVV10": 1.91, "PBEsol": 2.22, "rev-vdW-DF2": 2.15, "RPBE": 2.04}, "layer 2": {"r²SCAN+rVV10": 0.67, "PBEsol": 0.38, "rev-vdW-DF2": 0.45, "RPBE": 0.59}, "layer 3": {"r²SCAN+rVV10": 0.27, "PBEsol": 0.23, "rev-vdW-DF2": 0.19, "RPBE": 0.13}}, "agreement_on_the_sign": {"layer 1": "all 4 methods agree", "layer 2": "all 4 methods agree", "layer 3": "all 4 methods agree"}, "first_layer's_change_of_the_surface_energy_J_per_m2": {"r²SCAN+rVV10": 2.57, "PBEsol": 3.01, "rev-vdW-DF2": 2.85, "RPBE": 2.62}, "first_layer's_binding_against_free_atoms_eV": {"r²SCAN+rVV10": 4.76, "PBEsol": 5.55, "rev-vdW-DF2": 5.01, "RPBE": 3.94}, "first_layer_buried_under_the_substrate's_top_layer_over_lying_on_it_eV": {"r²SCAN+rVV10": -0.53, "PBEsol": -0.6, "rev-vdW-DF2": -0.56, "RPBE": -0.52}, "free_atom's_unpaired_electrons": {"r²SCAN+rVV10": 4.0, "PBEsol": 4.0, "rev-vdW-DF2": 4.0, "RPBE": 4.0}, "bulk_metal_cohesive_energy_eV": {"r²SCAN+rVV10": 6.67, "PBEsol": 7.77, "rev-vdW-DF2": 7.16, "RPBE": 5.98}, "in_r²SCAN+rVV10": {"surface_cell_ang": [[2.9, 0.0], [0.0, 4.101]], "bulk_metal": "hcp, with a = 2.697 Å and c = 4.253 Å", "principal_strains_of_the_layers_percent": {"against fcc (110) at the same volume per atom": [8.8, 8.8]}, "clean_slab": {"work_function_eV": 4.99}, "with 1 layer": {"neighbours_beneath_from_the_first_layer_up": ["1 Au at 2.71 Å and 4 Au at 2.72 Å, and straight above Au at a depth of 2.71 Å"], "bader_charges_from_the_first_layer_up_e": [0.34], "Hirshfeld_moments_from_the_first_layer_up_muB": [2.44], "top_layer's_d_band_centre_within_-10_to_8_eV_of_the_Fermi_level_eV": -1.32, "work_function_eV": 4.23, "atoms_ang": ["Au 0.000 0.000 2.000", "Au 1.450 2.050 3.450", "Au 0.000 0.000 4.900", "Au 1.450 2.050 6.350", "Au 0.000 0.000 7.805", "Au 1.450 2.050 9.253", "Au 0.000 0.000 10.708", "Au 1.450 2.050 12.157", "Au 0.000 0.000 13.624", "Au 1.450 2.050 15.040", "Au 0.000 0.000 16.696", "Ru 1.450 2.050 17.748"]}, "with 2 layers": {"neighbours_beneath_from_the_first_layer_up": ["2 Au at 2.97 Å, 1 Au at 3.04 Å and 2 Au at 3.09 Å, and straight above Au at a depth of 3.04 Å", "2 Ru at 2.51 Å, 1 Au at 2.60 Å and 2 Ru at 2.83 Å"], "top_layer's_other_places_over_this_one_eV": {"2 Ru at 2.33 Å": 0.05}, "bader_charges_from_the_first_layer_up_e": [0.11, 0.06], "Hirshfeld_moments_from_the_first_layer_up_muB": [0.78, 1.08], "top_layer's_d_band_centre_within_-10_to_8_eV_of_the_Fermi_level_eV": -1.29, "work_function_eV": 4.83, "atoms_ang": ["Au 0.000 0.000 2.000", "Au 1.450 2.050 3.450", "Au 0.000 0.000 4.900", "Au 1.449 2.051 6.349", "Au -0.002 0.000 7.806", "Au 1.447 2.051 9.252", "Au -0.004 0.001 10.706", "Au 1.442 2.051 12.164", "Au -0.012 0.001 13.593", "Au 1.439 2.051 15.093", "Au -0.021 0.001 16.438", "Ru 1.561 2.051 18.129", "Ru 3.304 4.102 19.002"]}, "with 3 layers": {"neighbours_beneath_from_the_first_layer_up": ["1 Au at 2.76 Å and 4 Au at 2.81 Å, and straight above Au at a depth of 2.76 Å", "2 Ru at 2.48 Å", "2 Ru at 2.54 Å and 4 Ru at 2.61 Å"], "best_stack_grown_layer_by_layer_over_this_one_eV": 0.08, "bader_charges_from_the_first_layer_up_e": [0.22, 0.08, -0.05], "Hirshfeld_moments_from_the_first_layer_up_muB": [0.21, 0.51, 0.32], "top_layer's_d_band_centre_within_-10_to_8_eV_of_the_Fermi_level_eV": -1.53, "work_function_eV": 4.77, "atoms_ang": ["Au 0.000 0.000 2.000", "Au 1.450 2.050 3.450", "Au 0.000 0.000 4.900", "Au 1.450 2.050 6.350", "Au 0.000 0.000 7.806", "Au 1.450 2.050 9.251", "Au 0.000 0.000 10.710", "Au 1.450 2.051 12.155", "Au 0.000 0.000 13.613", "Au 1.450 2.051 15.054", "Au 0.000 0.000 16.556", "Ru 1.450 2.051 17.816", "Ru 1.450 4.101 19.210", "Ru 2.900 6.151 19.905"]}, "with the buried layer": {"top_atoms_ang": ["Au 0.000 0.000 13.624", "Au 1.450 2.050 15.029", "Ru 0.000 0.000 16.516", "Au 1.450 2.050 17.788"]}}, "notes_on_the_results": {"doubts": ["In r²SCAN+rVV10's stack of 3, the upper two layers differ in height by only 0.69 Å, and so are really one denser, buckled layer. The misfit strain of the open face doesn't describe it, and an energy that uses this stack includes that change of structure."]}, "run_times": ["r²SCAN+rVV10 relaxation of a bulk metal in the DFT code, 2 runs (1 to 2 atoms): 8 to 12 s each on 8 vCPUs (AMD EPYC).", "r²SCAN+rVV10 relaxation of a clean slab (11 atoms): 105 s on 16 vCPUs (AMD EPYC).", "r²SCAN+rVV10 relaxation of whole layers, with the search for lower states, in the DFT code, 24 runs (12 to 14 atoms): 311 to 2,570 s each on 8 vCPUs (AMD EPYC, AMD EPYC 9755, Intel Xeon).", "r²SCAN+rVV10 relaxation of whole layers from a shifted start, with no symmetry, in the DFT code, 8 runs (12 to 14 atoms): 101 to 655 s each on 8 vCPUs (AMD EPYC, Intel Xeon).", "PBEsol relaxation of a bulk metal in the DFT code, 2 runs (1 to 2 atoms): 7 to 8 s each on 8 vCPUs (AMD EPYC).", "PBEsol relaxation of a clean slab (11 atoms): 14 s on 16 vCPUs (AMD EPYC).", "PBEsol relaxation of whole layers, with the search for lower states, in the DFT code, 5 runs (12 to 14 atoms): 104 to 324 s each on 8 vCPUs (AMD EPYC, Intel Xeon).", "PBEsol relaxation of whole layers from a shifted start, with no symmetry, in the DFT code, 5 runs (12 to 14 atoms): 82 to 223 s each on 8 vCPUs (AMD EPYC).", "rev-vdW-DF2 relaxation of a bulk metal in the DFT code, 2 runs (1 to 2 atoms): 7 to 9 s each on 8 vCPUs (AMD EPYC).", "rev-vdW-DF2 relaxation of a clean slab (11 atoms): 14 s on 16 vCPUs (AMD EPYC).", "rev-vdW-DF2 relaxation of whole layers, with the search for lower states, in the DFT code, 5 runs (12 to 14 atoms): 88 to 563 s each on 8 vCPUs (AMD EPYC, AMD EPYC 9755, Intel Xeon).", "rev-vdW-DF2 relaxation of whole layers from a shifted start, with no symmetry, in the DFT code, 5 runs (12 to 14 atoms): 84 to 190 s each on 8 vCPUs (AMD EPYC, Intel Xeon).", "RPBE relaxation of a bulk metal in the DFT code, 2 runs (1 to 2 atoms): 7 to 8 s each on 8 vCPUs (AMD EPYC).", "RPBE relaxation of a clean slab (11 atoms): 13 s on 16 vCPUs (AMD EPYC).", "RPBE relaxation of whole layers, with the search for lower states, in the DFT code, 5 runs (12 to 14 atoms): 101 to 312 s each on 8 vCPUs (AMD EPYC).", "RPBE relaxation of whole layers from a shifted start, with no symmetry, in the DFT code, 5 runs (12 to 14 atoms): 116 to 248 s each on 8 vCPUs (AMD EPYC, Intel Xeon).", "r²SCAN+rVV10 single point of a clean slab, with the search for lower states, in the DFT code (11 atoms): 83 s on 16 vCPUs (AMD EPYC).", "r²SCAN+rVV10 states of a free atom in the DFT code (1 atoms): 40 s on 8 vCPUs (AMD EPYC).", "PBEsol single point of a clean slab, with the search for lower states, in the DFT code (11 atoms): 58 s on 16 vCPUs (AMD EPYC).", "PBEsol states of a free atom in the DFT code (1 atoms): 14 s on 8 vCPUs (AMD EPYC).", "rev-vdW-DF2 single point of a clean slab, with the search for lower states, in the DFT code (11 atoms): 54 s on 16 vCPUs (AMD EPYC).", "rev-vdW-DF2 states of a free atom in the DFT code (1 atoms): 24 s on 8 vCPUs (AMD EPYC).", "RPBE single point of a clean slab, with the search for lower states, in the DFT code (11 atoms): 54 s on 16 vCPUs (AMD EPYC).", "RPBE states of a free atom in the DFT code (1 atoms): 16 s on 8 vCPUs (AMD EPYC)."]}